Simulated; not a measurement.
{"series": "On metals with an adatom, a metal atom takes 2 Cl and then 2 py", "what_changes": "the surface", "about": "These values are gathered from the members' own records, and the series may have further members that aren't given here. A pair of members is compared in the methods that have both. The methods disagree on it if two put it in opposite orders, each by more than any stated margin, and it's otherwise too close to tell if one is within that margin. Signs are counted likewise. A percentage is null where the mean size is within the margin. Agreement between methods doesn't show that they're right.", "quantities": [{"quantity": "the energy of the whole removal from this site, in eV", "methods_and_checks": ["A model of a step in thermal atomic layer etching. Materials and reagents are varied systematically, so this pair needn't be a known or workable etch. Each value is the energy of its equation's right side less the left, so a large positive one is a very unfavourable step. What isn't in square brackets is a gas. Each gas is the one written molecule, though some would condense or form dimers, as those of Al and Ga do strongly. Plane-wave PAW DFT, with no zero-point terms. Learned potentials proposed the structures, r²SCAN+rVV10 converged them, and any other method is a single point on those. RPBE has no dispersion term, so can put a state that dispersion binds, as it does a large adsorbed molecule, far too high. This sort of step hasn't been checked against measurements on surfaces."], "members": [{"member": "Cu(111) with an adatom", "note": "[surface] + 2 HCl + 2 pyridine → [flat surface] + CuCl₂(py)₂ + H₂.", "r²SCAN+rVV10": -1.85, "rev-vdW-DF2": -1.44, "RPBE": -0.95}, {"member": "Fe(110) with an adatom", "note": "[surface] + 2 HCl + 2 pyridine → [flat surface] + FeCl₂(py)₂ + H₂.", "r²SCAN+rVV10": -2.64, "rev-vdW-DF2": -2.26, "RPBE": -1.88}, {"member": "Ni(111) with an adatom", "note": "[surface] + 2 HCl + 2 pyridine → [flat surface] + NiCl₂(py)₂ + H₂. In r²SCAN+rVV10 another spin of NiCl₂(py)₂ lies within 0.3 eV, which the other methods didn't calculate and may prefer. Its own record lists a doubt.", "r²SCAN+rVV10": -2.94, "rev-vdW-DF2": -1.91, "RPBE": -1.54}], "agreement": {"margin": 0.03, "all methods but RPBE": {"on_each_member's_sign": {"agree": 3, "disagree": 0}, "on_each_pair's_order": {"agree": 2, "disagree": 1}}, "all methods": {"on_each_member's_sign": {"agree": 3, "disagree": 0}, "on_each_pair's_order": {"agree": 2, "disagree": 1}}, "rev-vdW-DF2 against r²SCAN+rVV10": {"on_each_member's_sign": {"agree": 3, "disagree": 0}, "on_each_pair's_order": {"agree": 2, "disagree": 1}, "mean_difference": 0.607, "mean_absolute_difference_as_percent_of_the_mean_size": 24.5, "mean_absolute_difference_in_changes_between_members_as_percent_of_their_mean_size": 59.6}, "RPBE against r²SCAN+rVV10": {"on_each_member's_sign": {"agree": 3, "disagree": 0}, "on_each_pair's_order": {"agree": 2, "disagree": 1}, "mean_difference": 1.02, "mean_absolute_difference_as_percent_of_the_mean_size": 41.2, "mean_absolute_difference_in_changes_between_members_as_percent_of_their_mean_size": 58.7}}}, {"quantity": "the energy of the whole removal from the bulk crystal, in eV", "methods_and_checks": ["A model of a step in thermal atomic layer etching. Materials and reagents are varied systematically, so this pair needn't be a known or workable etch. Each value is the energy of its equation's right side less the left, so a large positive one is a very unfavourable step. What isn't in square brackets is a gas. Each gas is the one written molecule, though some would condense or form dimers, as those of Al and Ga do strongly. Plane-wave PAW DFT, with no zero-point terms. Learned potentials proposed the structures, r²SCAN+rVV10 converged them, and any other method is a single point on those. RPBE has no dispersion term, so can put a state that dispersion binds, as it does a large adsorbed molecule, far too high. This sort of step hasn't been checked against measurements on surfaces."], "members": [{"member": "Cu(111) with an adatom", "note": "[Cu's share of the crystal] + 2 HCl + 2 pyridine → CuCl₂(py)₂ + H₂. It doesn't depend on the face.", "r²SCAN+rVV10": -0.88, "rev-vdW-DF2": -0.62, "RPBE": -0.23}, {"member": "Fe(110) with an adatom", "note": "[Fe's share of the crystal] + 2 HCl + 2 pyridine → FeCl₂(py)₂ + H₂. It doesn't depend on the face.", "r²SCAN+rVV10": -2.05, "rev-vdW-DF2": -1.42, "RPBE": -1.2}, {"member": "Ni(111) with an adatom", "note": "[Ni's share of the crystal] + 2 HCl + 2 pyridine → NiCl₂(py)₂ + H₂. In r²SCAN+rVV10 another spin of NiCl₂(py)₂ lies within 0.3 eV, which the other methods didn't calculate and may prefer. It doesn't depend on the face. Its own record lists a doubt.", "r²SCAN+rVV10": -1.64, "rev-vdW-DF2": -0.77, "RPBE": -0.54}], "agreement": {"margin": 0.03, "all methods but RPBE": {"on_each_member's_sign": {"agree": 3, "disagree": 0}, "on_each_pair's_order": {"agree": 3, "disagree": 0}}, "all methods": {"on_each_member's_sign": {"agree": 3, "disagree": 0}, "on_each_pair's_order": {"agree": 3, "disagree": 0}}, "rev-vdW-DF2 against r²SCAN+rVV10": {"on_each_member's_sign": {"agree": 3, "disagree": 0}, "on_each_pair's_order": {"agree": 3, "disagree": 0}, "mean_difference": 0.587, "mean_absolute_difference_as_percent_of_the_mean_size": 38.5, "mean_absolute_difference_in_changes_between_members_as_percent_of_their_mean_size": 52.1}, "RPBE against r²SCAN+rVV10": {"on_each_member's_sign": {"agree": 3, "disagree": 0}, "on_each_pair's_order": {"agree": 3, "disagree": 0}, "mean_difference": 0.867, "mean_absolute_difference_as_percent_of_the_mean_size": 56.9, "mean_absolute_difference_in_changes_between_members_as_percent_of_their_mean_size": 38.5}}}]}